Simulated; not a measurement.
{"film": "amorphous In–Sn oxide (In:Sn = 9:1)", "defect": "one H in an oxygen vacancy", "series": "Single H atoms in oxygen vacancies in amorphous In–Sn oxide (In:Sn = 9:1), from site to site", "method": "Plane-wave PAW DFT in our DFT code, at the one k-point (¼, ¼, ¼) and at the film's own fixed lattice. r²SCAN found the structures, with the middle of a smooth cutoff at 330 eV in the searches and then at 540 eV. HSE06, DD-PBE0 and HISS are single points at those structures, at 510 eV. DD-PBE0 has 1/ε∞ = 0.242 of exact exchange, by the film's calculated ε∞, and HISS is a double range-separated hybrid. An even number of electrons was relaxed without spin, and then tested for a lower magnetic state in r²SCAN, but in the hybrids only at saddles with a narrow gap. \"HSE06, relaxed\" is no single point, but has each structure converged again in HSE06. At each charge DFT relaxed starting structures about the site, and for a full shell that stayed there a learned potential proposed more. The lowest form at the site was taken, which needn't be the lowest in the cell. Where hops were searched, it then settled, step by step, into any lower minimum that it reaches with its electrons kept, either over less than 0.2 eV or, if that minimum is no hop away, by a way no higher than its lowest hop. Values are for the settled form unless they say otherwise. Only forms with the H on metal were searched, and a hydroxyl beside trapped electrons may lie lower, as one did by 1.1 eV in r²SCAN in a cell of amorphous SnO₂. Further electrons count as the defect's if a metal within 4.2 Å of the H has a good share of them, so their trap may be a new bond beside it. Some starts at −1 moved metals, an O or the H by 1 to 3 Å to make room for one, and how fast such a form arises is unknown. The learned potential followed up only the first round of those starts, and only where that gave a new or lower form. A hop moves an O or H by over 1.5 Å to another site, or changes what an H is bonded to. It keeps any trapped electrons at every minimum and saddle on its way, and in r²SCAN has a barrier back of at least 0.15 eV. Its barrier is r²SCAN's highest saddle over the start, with no zero-point energy or correction for images. Where it has several, those within 0.1 eV of that one were tested too, and some lower ones, as where its prefactor is large. Its rate adds the waiting time over any of them that lengthens the wait by a quarter or more in some method. An untested one may still be the slowest. A rate is along that one way, and counts no time in any minimum but the start. A hop's end may fall further. A single hop may be undone, so these aren't the activation energies of diffusion. Climbing-image nudged elastic bands (NEBs) ran towards the likeliest neighbouring minima. A saddle was sought at each hump, and any that converged was relaxed down both sides, until saddles, or NEBs with no hump, joined the two ends, or a few rounds had run. The lowest hops found are given, with each sort of end in turn. Rates are from harmonic transition-state theory with quantum modes and no thermal expansion, times Skodje and Truhlar's tunnelling factor for a parabolic barrier. A prefactor is one saddle's rate divided by exp(−barrier/kT), so it includes the zero-point energy, which the barrier leaves out. Every method's rate has r²SCAN's prefactor, in which any other mode within 15 cm⁻¹ of zero counts as 15. The modes are the whole cell's, at the lower cutoff. Structures and charges are r²SCAN's. A metal counts as bonded to O and to H within 2.65 and 2.45 Å for In and 2.6 and 2.35 Å for Sn. A bond to O is broken or made if it passes that by 0.15 Å on both sides. Coordinates are in Å from the O, the vacant site, the H or the middle of two H.", "film's_making": "The film is modelled by 6 cubic and periodic cells of 153 atoms, with no surface and no hydrogen of their own. They're fully oxidised (In at +3, Sn at +4), so no cation dopes them, and they have no carriers. A learned potential cooled each from a melt, at 30 K/ps from 1,900 to 700 K, at no pressure. Its cations began mixed at random, and cells so small can't show whether they would separate. 6 more of this film's cells were dropped for beginning to crystallise. r²SCAN relaxed the cells to zero pressure, though a cube keeps a shear stress, mostly of 1 to 2 GPa, and aged them: it put a vacancy (neutral, and +2) or a proton at each O, or a hydride beside each metal atom, relaxed, undid that and relaxed again, and kept forms that were over 0.04 eV lower with no O–O or metal–metal bond. A wider search can still find lower ones. A sputtered or ALD film isn't made so, and its structure may differ.", "known_errors": "A random sample of defects was repeated, across some tens of amorphous oxides of In or Sn with various other cations. At the same structures, 55 r²SCAN barriers differed in VASP by 0.04 eV (root mean square; 5% of their mean). Against the RPA at the same structures, 227 barriers differed by 14% of their mean in r²SCAN, 8% in HSE06, 7% in DD-PBE0 and 18% in HISS (root mean squares). On average r²SCAN's were 7% lower, and HISS's 7% higher. The following tests are of the same methods in amorphous In–Ga–Zn oxides, and not in this film. At 34 sites r²SCAN's search was repeated with twice the effort and another seed. Of their 50 lowest barriers, 37 stayed within 0.05 eV. The rest moved by a median of 24%, and three several-fold, mostly as the defect began in another form. At the full cutoff and with opposite finite differences, 12 hops' r²SCAN prefactors moved by 0.08 of a decade (root mean square; 20%), but the harmonic approximation itself wasn't tested. Converged again in cells eight times as large, in r²SCAN at the lower cutoff, 61 barriers moved by 0.10 eV (root mean square; 12% of their mean), and most where the defect rearranges the film widely. Nine more had saddles whose filled level lay over r²SCAN's conduction edge or within 0.3 eV of it, and at least four of those ionised. Even with their electrons kept at the defect, the nine fell by 25% on average (17% in HSE06 at those structures), and two by over 75%.", "lab_check": "Nothing that this method gives for defects in this film has been checked against measurements. Against six measured amorphous oxides with Sn or Mg, HSE06's gaps were on average 31% too narrow, and HISS's and DD-PBE0's 12 and 15% off (root mean squares). What follows is of the same method in oxides of In, Ga and Zn alone. We found no measured barrier or rate that is known to be this defect's, so these values are unchecked. Models of films' anneals and transistors' drift that were built on like calculations have missed their tests against measurements.", "cell": {"atoms": "In54 Sn6 O93", "side_Å": 12.64, "film's_density_g/cm³": 6.94}, "site": "cell 6, site 152 (In2Sn), an O that was chosen at random, apart from its cell's others", "charges": [{"charge": "+1", "start": {"vacant_O_site_in_the_perfect_film": {"its_metals_(and_how_many_O_each_has)": "Sn at 2.10 Å (6 O), In at 2.14 Å (6 O), In at 2.17 Å (6 O)", "Bader_charge_e": -1.3, "electron's_potential_energy_over_the_mean_at_O_eV": -0.22}, "hydrogen_is": "H on metal", "hydrogen": [{"nearest_O_Å": 2.694, "its_metals": "Sn at 2.07 Å (5 O), In at 2.10 Å (5 O), In at 2.22 Å (5 O)", "Bader_charge_e": -0.51}]}, "search": "36 relaxations at neighbouring places, 19 NEBs and 30 saddles", "ionising": "It can give electrons to the conduction band, as it becomes a hydroxyl. In r²SCAN the lowest such way found has its top 1.33 eV over the start. That is only an upper bound, and has no rate, since the band lies well over its true edge at this k-point. That way is lower than any hop that was found at this charge, so in r²SCAN it would probably ionise first.", "hops": [{"hop": "from H on metal to a hydroxyl", "saddles_on_the_way": 1, "H_moves_Å": [2.83], "film's_change": {"furthest_move": "O by 0.26 Å"}, "saddle": {"its_unstable_mode_moves_most": "H", "hydrogen": [{"nearest_O_Å": 1.5, "its_metals": "In at 2.14 Å (5 O), Sn at 2.15 Å (5 O)", "Bader_charge_e": -0.13}], "atoms_within_3.5_Å_of_the_moving_H_xyz": "H 0.00 0.00 0.00; O -0.06 -1.01 1.11; In 1.55 0.17 -1.47; Sn 1.17 0.46 1.75; O 2.59 -0.35 0.52; O 1.40 -2.03 -1.39; In -2.66 1.39 -0.36; O -2.78 0.20 1.39; In 1.85 -2.44 0.66; O -0.34 1.10 2.97; In -0.05 3.16 -0.97; In -1.55 -0.76 2.83; O -1.68 2.21 -2.00; O -1.50 3.04 0.77; In -0.41 -3.05 -1.64", "imaginary_wavenumber_cm⁻¹": 1374}, "end": {"hydrogen_is": "a hydroxyl", "hydrogen": [{"nearest_O_Å": 0.967, "next_O_Å": 2.36, "between_those_O_Å": 2.91, "nearest_O's_metals": "Sn at 2.15 Å (5 O), In at 2.26 Å (6 O), In at 2.38 Å (6 O)", "Bader_charge_e": 0.56}], "trapped_electrons": {"of_the_highest_filled_level": "Sn with 5 O has 19% (and gains 0.72 e), In with 5 O has 8% (and gains 0.23 e), In with 5 O has 7% (and gains 0.22 e)", "closest_of_those_metals": "Sn–In at 3.11 Å, against 3.20 in the perfect film"}}, "end_over_the_start_eV": {"r²SCAN": -0.24, "HSE06": -0.24, "DD-PBE0": -0.24, "HISS": -0.01, "HSE06, relaxed": -0.23}, "barrier_eV": {"r²SCAN": 1.49, "HSE06": 1.57, "DD-PBE0": 1.57, "HISS": 1.89, "HSE06, relaxed": 1.56}, "barrier's_range_across_methods": {"eV": 0.4, "percent_of_their_mean": 25}, "zero-point_change_eV": -0.07, "rates": {"100 °C": {"prefactor_THz": 1600.0, "log10_of_the_rate_per_second": {"r²SCAN": -4.9, "HSE06": -6.0, "DD-PBE0": -6.1, "HISS": -10.4, "HSE06, relaxed": -5.9}, "range_in_decades": 5.4, "H's_rate_over_D's": 4.2}, "250 °C": {"prefactor_THz": 470.0, "log10_of_the_rate_per_second": {"r²SCAN": 0.3, "HSE06": -0.5, "DD-PBE0": -0.5, "HISS": -3.6, "HSE06, relaxed": -0.4}, "range_in_decades": 3.9, "H's_rate_over_D's": 2.1}, "400 °C": {"prefactor_THz": 320.0, "log10_of_the_rate_per_second": {"r²SCAN": 3.3, "HSE06": 2.7, "DD-PBE0": 2.7, "HISS": 0.3, "HSE06, relaxed": 2.8}, "range_in_decades": 3.0, "H's_rate_over_D's": 1.7}}}, {"hop": "from H on metal to a hydroxyl", "saddles_on_the_way": 1, "H_moves_Å": [2.68], "film's_change": {"furthest_move": "O by 0.39 Å", "bonds_broken": "1 In–O"}, "saddle": {"its_unstable_mode_moves_most": "H", "hydrogen": [{"nearest_O_Å": 1.469, "its_metals": "In at 1.97 Å (5 O), In at 2.04 Å (5 O)", "Bader_charge_e": -0.13}], "atoms_within_3.5_Å_of_the_moving_H_xyz": "H 0.00 0.00 0.00; O 1.12 0.36 -0.88; In -0.02 -1.88 -0.60; In -1.58 1.29 0.00; O 0.12 2.38 0.69; O 1.00 -2.22 1.39; O -0.84 -1.17 -2.47; Sn 1.86 2.25 -0.43; Sn -0.41 -1.39 2.64; O -1.20 1.94 -1.99; O 0.88 0.09 2.90; In 0.15 0.72 -2.95; O 1.91 -2.31 -1.28; O -3.26 0.36 -1.06; In 2.97 -0.63 -1.70", "imaginary_wavenumber_cm⁻¹": 1386}, "end": {"hydrogen_is": "a hydroxyl", "hydrogen": [{"nearest_O_Å": 0.974, "next_O_Å": 2.49, "between_those_O_Å": 3.16, "nearest_O's_metals": "Sn at 2.15 Å (6 O), In at 2.27 Å (6 O), In at 2.47 Å (5 O)", "Bader_charge_e": 0.59}], "trapped_electrons": {"of_the_highest_filled_level": "In with 5 O has 12% (and gains 0.40 e), In with 5 O has 11% (and gains 0.33 e), Sn with 5 O has 9% (and gains 0.41 e)", "closest_of_those_metals": "In–Sn at 3.16 Å, against 3.20 in the perfect film"}}, "end_over_the_start_eV": {"r²SCAN": 0.28, "HSE06": 0.29, "DD-PBE0": 0.3, "HISS": 0.58, "HSE06, relaxed": 0.28}, "barrier_eV": {"r²SCAN": 1.56, "HSE06": 1.64, "DD-PBE0": 1.64, "HISS": 1.93, "HSE06, relaxed": 1.64}, "barrier's_range_across_methods": {"eV": 0.37, "percent_of_their_mean": 22}, "zero-point_change_eV": -0.05, "rates": {"100 °C": {"prefactor_THz": 580.0, "log10_of_the_rate_per_second": {"r²SCAN": -6.3, "HSE06": -7.4, "DD-PBE0": -7.4, "HISS": -11.3, "HSE06, relaxed": -7.3}, "range_in_decades": 5.0, "H's_rate_over_D's": 3.9}, "250 °C": {"prefactor_THz": 180.0, "log10_of_the_rate_per_second": {"r²SCAN": -0.8, "HSE06": -1.5, "DD-PBE0": -1.5, "HISS": -4.3, "HSE06, relaxed": -1.5}, "range_in_decades": 3.5, "H's_rate_over_D's": 1.9}, "400 °C": {"prefactor_THz": 130.0, "log10_of_the_rate_per_second": {"r²SCAN": 2.4, "HSE06": 1.8, "DD-PBE0": 1.8, "HISS": -0.3, "HSE06, relaxed": 1.9}, "range_in_decades": 2.8, "H's_rate_over_D's": 1.7}}, "notes": ["At the end, in r²SCAN, the highest filled level lies over the conduction edge or within 0.3 eV of it, so in a larger cell the band may take its electrons."]}, {"hop": "from H on metal to a hydroxyl", "saddles_on_the_way": 1, "H_moves_Å": [2.16], "film's_change": {"furthest_move": "O by 0.86 Å", "move_over_0.5_Å": "2 O", "bonds_broken": "1 In–O", "bonds_made": "1 Sn–O"}, "saddle": {"its_unstable_mode_moves_most": "H", "hydrogen": [{"nearest_O_Å": 1.451, "its_metals": "In at 2.07 Å (5 O), Sn at 2.20 Å (5 O)", "Bader_charge_e": -0.09}], "atoms_within_3.5_Å_of_the_moving_H_xyz": "H 0.00 0.00 0.00; O 0.39 1.39 -0.18; In -1.49 1.00 -1.04; Sn -0.21 -1.60 1.49; O 1.24 -0.28 1.95; O 1.45 -0.11 -2.03; In 0.45 -2.07 -1.60; In 1.24 1.71 1.81; O 1.30 -2.53 0.37; Sn 2.11 1.76 -1.44; O -2.93 0.87 0.69; O 3.12 1.48 0.40; O -0.92 1.59 -2.96; O -1.66 -1.06 2.89", "imaginary_wavenumber_cm⁻¹": 1440}, "end": {"hydrogen_is": "a hydroxyl", "hydrogen": [{"nearest_O_Å": 0.975, "next_O_Å": 1.98, "between_those_O_Å": 2.54, "nearest_O's_metals": "In at 2.17 Å (5 O), In at 2.21 Å (6 O), Sn at 2.32 Å (7 O)", "Bader_charge_e": 0.58}], "trapped_electrons": {"of_the_highest_filled_level": "In with 5 O has 13% (and gains 0.48 e), In with 5 O has 10% (and gains 0.32 e), Sn with 5 O has 8% (and gains 0.35 e)", "closest_of_those_metals": "In–Sn at 3.12 Å, against 3.20 in the perfect film"}}, "end_over_the_start_eV": {"r²SCAN": 0.28, "HSE06": 0.36, "DD-PBE0": 0.36, "HISS": 0.74, "HSE06, relaxed": 0.36}, "barrier_eV": {"r²SCAN": 1.64, "HSE06": 1.7, "DD-PBE0": 1.71, "HISS": 1.98, "HSE06, relaxed": 1.7}, "barrier's_range_across_methods": {"eV": 0.33, "percent_of_their_mean": 19}, "zero-point_change_eV": -0.04, "rates": {"100 °C": {"prefactor_THz": 400.0, "log10_of_the_rate_per_second": {"r²SCAN": -7.6, "HSE06": -8.4, "DD-PBE0": -8.5, "HISS": -12.1, "HSE06, relaxed": -8.4}, "range_in_decades": 4.5, "H's_rate_over_D's": 4.9}, "250 °C": {"prefactor_THz": 100.0, "log10_of_the_rate_per_second": {"r²SCAN": -1.8, "HSE06": -2.4, "DD-PBE0": -2.5, "HISS": -5.1, "HSE06, relaxed": -2.4}, "range_in_decades": 3.2, "H's_rate_over_D's": 2.1}, "400 °C": {"prefactor_THz": 69.0, "log10_of_the_rate_per_second": {"r²SCAN": 1.5, "HSE06": 1.1, "DD-PBE0": 1.0, "HISS": -1.0, "HSE06, relaxed": 1.1}, "range_in_decades": 2.5, "H's_rate_over_D's": 1.7}}, "notes": ["At the end, in r²SCAN, the highest filled level lies over the conduction edge or within 0.3 eV of it, so in a larger cell the band may take its electrons."]}]}], "note_on_the_runs": "A run of rough relaxations has up to four, with the time of all and the steps of the longest.", "run_times": ["rough r²SCAN relaxations of a search, in our DFT code, 9 runs (153 atoms): 460 to 1,688 s each on 4 vCPUs (AMD EPYC, Intel Xeon).", "rough r²SCAN bands, with their saddles and descents, in our DFT code, 19 runs (153 atoms): 552 to 4,782 s each on 4 vCPUs (AMD EPYC, Intel Xeon).", "r²SCAN saddle search and single point, in our DFT code, 4 runs (153 atoms): 217 to 800 s each on 8 vCPUs (AMD EPYC, Intel Xeon).", "single points in HSE06, DD-PBE0, HISS, with the search for lower states, in our DFT code, 6 runs (153 atoms): 37 to 113 s each on one H100.", "HSE06 saddle search and single point, in our DFT code, 3 runs (153 atoms): 30 to 44 s each on one H100.", "r²SCAN relaxation and single point, in our DFT code, 3 runs (153 atoms): 541 to 735 s each on 8 vCPUs (Intel Xeon).", "HSE06 relaxation and single point, in our DFT code, 3 runs (153 atoms): 24 s each on one H100.", "the whole cell's rough r²SCAN force constants, by finite differences, in our DFT code, 4 runs (153 atoms): 133 to 165 s each on one H100."]}